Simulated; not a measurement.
{"property": "energy of slip along a plane", "host": "AlN", "host_structure": "wurtzite", "slip": "slip by 1/3[-1 2 -1 0] on (1 0 -1 0)", "condition": "10×10²⁰ free electrons per cm³", "series": ["The slip by 1/3[-1 2 -1 0] on (1 0 -1 0) in wurtzite AlN, by free carriers"], "definition": "It's the generalised stacking-fault energy: the excess over the perfect crystal, for each unit of area, as the crystal above a plane slips on that below. Its highest value is the unstable fault energy, and isn't a dislocation's Peierls barrier. On the straight path the atoms and the cell relax only along the normal. Its second half mirrors its first. No atom relaxes along the vector, and the plane keeps its smallest cell, so a lower route may exist. Where the plane has unlike gaps between its layers of atoms, the curve is for one of them, which the structure shows. The carriers have a uniform background of opposite charge in place of dopants, in the neutral crystal's lattice. The smearing weakens their binding, and a deep level can draw only on the carriers of this short cell.", "method": "r²SCAN, with plane waves and PAW, in a leaning periodic cell of 32 atoms with no vacuum, and one slip plane in its 22 Å. The learned potential PET-MAD mapped 121 shifts, up to 1.1 Å to either side of the straight path, in the unstrained neutral crystal. It found no route over 4% lower, and r²SCAN's top fell by under 2% when it was shaken and freed sideways. The plane waves faded out smoothly about a cutoff of 510 eV, with Gaussian smearing of 0.1 eV, and energies are taken to zero width. It was relaxed on 12×8×1 k-points, and its energy is on 26×16×2 (generalised). The DFT code's search for lower electronic states ran on each final structure, and included magnetic ones. HSE06, PBEsol and LDA repeated the highest points as single points on r²SCAN's structures, at 480, 480 and 480 eV. The structures were scaled by 1.002 for PBEsol and 0.994 for LDA, which brings the pure host to that functional's own volume. HSE06 took the coarser mesh, and its energies add r²SCAN's change from that to the finer one. There is no spin–orbit coupling, and no vibration or temperature. Neighbours are listed out to 2.30 Å, or to 1.22 times the nearest one's distance if that is more.", "known_errors": "The energy of slip hasn't been checked against measurements. Cells half as long again moved six curves' tops by 0.3% on average. A search on a wider grid, with about four times the points, found no lower unbroken path for any of 20 curves drawn at random. The effect of strain or of carriers hasn't been checked against measurements.", "geometry_r2SCAN": {"vector_in_the_printed_cells_ang": [-3.107, 0.0, 0.0], "its_length_ang": 3.107, "gap_between_the_atomic_planes_ang": 1.794}, "straight_path": {"highest_energy_mJ_per_m2": {"r2SCAN": 2656, "HSE06": 2645, "PBEsol": 2373, "LDA": 2470}, "agreement": "The methods agree on the sign. They span 283, or 11% of their mean size.", "its_share_of_the_vector": 0.5, "steepest_slope_r2SCAN_GPa": 27.41, "curve_r2SCAN": {"share_of_the_vector": [0.083, 0.167, 0.25, 0.333, 0.417, 0.5], "energy_mJ_per_m2": [157, 601, 1249, 1942, 2466, 2656], "restoring_stress_GPa": [11.95, 21.89, 27.2, 24.92, 14.46, 0.0], "expansion_along_the_normal_ang": [0.01, 0.04, 0.08, 0.12, 0.16, 0.18], "shortest_distance_across_the_plane_ang": ["Al–N 1.90", "Al–N 1.94", "N–Al 2.02", "N–Al 2.14", "Al–N 2.31", "Al–N 2.49"]}, "at_the_highest_point_r2SCAN": {"on_the_coarser_mesh_mJ_per_m2": 2656, "nearest_inequivalent_atoms": [{"element": "Al", "height_ang": -1.89, "neighbours_ang": "2 N at 1.901, 2 N at 1.923", "bader_charge_e": 2.48}, {"element": "Al", "height_ang": -0.96, "neighbours_ang": "1 N at 1.900, 2 N at 1.922", "bader_charge_e": 2.45}, {"element": "N", "height_ang": 0.89, "neighbours_ang": "1 Al at 1.900, 2 Al at 1.923", "bader_charge_e": -2.5}, {"element": "Al", "height_ang": 0.92, "neighbours_ang": "1 N at 1.900, 2 N at 1.922", "bader_charge_e": 2.45}, {"element": "Al", "height_ang": 1.85, "neighbours_ang": "2 N at 1.901, 2 N at 1.923", "bader_charge_e": 2.48}, {"element": "N", "height_ang": 1.89, "neighbours_ang": "1 Al at 1.868, 1 Al at 1.900, 2 Al at 1.922", "bader_charge_e": -2.51}], "cell_ang": [[3.107, 0.0, 0.0], [0.0, 4.979, 0.0], [-1.554, 0.0, 21.702]], "atoms_ang": ["Al 0.000 0.011 0.810", "N 0.000 3.091 0.807", "Al 1.554 2.501 1.705", "N 1.554 0.601 1.703", "Al 1.554 0.011 3.501", "N 1.554 3.091 3.491", "Al 0.000 2.501 4.394", "N 0.000 0.601 4.391", "Al 0.000 0.011 6.195", "N 0.000 3.091 6.173", "Al 1.554 2.501 7.083", "N 1.554 0.601 7.082", "Al 1.554 0.011 8.891", "N 1.554 3.091 8.855", "Al 0.000 2.501 9.821", "N 0.000 0.601 9.858", "Al 1.554 0.011 11.705", "N 1.554 3.091 11.669", "Al 0.000 2.501 12.636", "N 0.000 0.601 12.672", "Al 0.000 0.011 14.444", "N 0.000 3.091 14.444", "Al 1.554 2.501 15.332", "N 1.554 0.601 15.353", "Al 1.554 0.011 17.133", "N 1.554 3.091 17.136", "Al 0.000 2.501 18.025", "N 0.000 0.601 18.036", "Al 0.000 0.011 19.822", "N 0.000 3.091 19.823", "Al 1.554 2.501 20.717", "N 1.554 0.601 20.720"]}}, "perfect_crystal_r2SCAN": {"space_group": "P6_3mc (186)", "unstrained_cell_to_which_the_indices_refer": {"a_ang": 3.107, "b_ang": 3.107, "c_ang": 4.979, "alpha": 90.0, "beta": 90.0, "gamma": 120.0}, "bulk_modulus_at_fixed_shape_and_sites_GPa": 211, "unstrained_gap_eV": 4.91, "atoms": [{"element": "Al", "neighbours_ang": "3 N at 1.888, 1 N at 1.899", "bader_charge_e": 2.5}, {"element": "N", "neighbours_ang": "3 Al at 1.888, 1 Al at 1.899", "bader_charge_e": -2.52}]}, "run_times": ["r²SCAN relaxation of the perfect crystal, in the DFT code (4 atoms): 10 s on 8 vCPUs (AMD EPYC).", "a search of paths of slip on the learned potential PET-MAD (20 atoms): 26 s on 16 vCPUs (AMD EPYC).", "r²SCAN single points of the perfect crystal, in the DFT code (32 atoms): 89 s on 8 vCPUs (AMD EPYC).", "r²SCAN relaxations and single points along a slip, in the DFT code, 7 runs (32 atoms): 121 to 1,099 s each on 16 vCPUs (AMD EPYC, Intel Xeon).", "HSE06 single points on r²SCAN's structures, in the DFT code (32 atoms): 462 s on 16 vCPUs (AMD EPYC).", "PBEsol search for the perfect crystal's volume, in the DFT code (4 atoms): 4 s on 8 vCPUs (AMD EPYC).", "PBEsol single points on r²SCAN's structures, in the DFT code (32 atoms): 156 s on 16 vCPUs (AMD EPYC).", "LDA search for the perfect crystal's volume, in the DFT code (4 atoms): 4 s on 8 vCPUs (AMD EPYC).", "LDA single points on r²SCAN's structures, in the DFT code (32 atoms): 79 s on 16 vCPUs (AMD EPYC)."]}